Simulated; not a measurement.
{"film": "amorphous In–Zn oxide (In:Zn = 1:5)", "defect": "an added N₂ molecule", "series": "N₂ molecules in amorphous In–Zn oxide (In:Zn = 1:5), from site to site", "method": "Plane-wave PAW DFT in our DFT code, at the one k-point (¼, ¼, ¼) and at the film's own fixed lattice. r²SCAN found the structures, with the middle of a smooth cutoff at 330 eV in the searches and then at 540 eV. HSE06, DD-PBE0 and HISS are single points at those structures, at 510 eV. DD-PBE0 has 1/ε∞ = 0.253 of exact exchange, by the film's calculated ε∞, and HISS is a double range-separated hybrid. An even number of electrons was relaxed without spin, and then tested for a lower magnetic state in r²SCAN, but not in the hybrids. \"HSE06, relaxed\" is no single point, but has each structure converged again in HSE06. At each charge DFT relaxed starting structures about the site. Where a first round of those gave a form of the wanted sort, with an even number of electrons, a learned potential proposed more. The lowest form of that sort was taken, which needn't be the lowest in the cell. Where hops were searched, it then settled, step by step, into any lower minimum that it reaches with its charge kept, either over less than 0.2 eV or, if that minimum is no hop away, by a way no higher than its lowest hop. The film wasn't annealed about it. Only whole, neutral N₂ was searched. The first starts lay within about 3.5 Å of the chosen O, and were followed wherever they relaxed to. No dispersion correction was added, which would lower a molecule's energy in the film. Its turning and rattling are treated as harmonic vibrations, which is crude in a wide void. A hop moves the defect by over 1.5 Å, or changes which anions are bonded to each other. It keeps its charge all the way, and in r²SCAN has a barrier back of at least 0.15 eV. Ways on which the charge leaves for a band weren't aimed at, and don't count. A hop may only cross the void that it's in, and leaving that can take several times as much, so the lowest doesn't show how mobile it is. It starts beside its cell's widest void, so the barriers to leaving that are probably higher than those between narrower places. A hop's barrier is r²SCAN's highest saddle over the start, with no zero-point energy or correction for images. Where it has several, those within 0.1 eV of that one were tested too, and some lower ones, as where its prefactor is large. Its rate adds the waiting time over any of them that lengthens the wait by a quarter or more in some method. An untested one may still be the slowest. A rate is along that one way, and counts no time in any minimum but the start. A hop's end may fall further. A single hop may be undone, so these aren't the activation energies of diffusion. Climbing-image nudged elastic bands (NEBs) ran towards the likeliest neighbouring minima. A saddle was sought at each hump, and any that converged was relaxed down both sides, until saddles, or NEBs with no hump, joined the two ends, or a few rounds had run. The lowest hops found are given, with each sort of end in turn. Rates are from harmonic transition-state theory with quantum modes and no thermal expansion, times Skodje and Truhlar's tunnelling factor for a parabolic barrier. A prefactor is one saddle's rate divided by exp(−barrier/kT), so it includes the zero-point energy, which the barrier leaves out. Every method's rate has r²SCAN's prefactor, in which any other mode within 15 cm⁻¹ of zero counts as 15. The modes are the whole cell's, at the lower cutoff. Structures and charges are r²SCAN's. A way that was still unjoined after a few rounds of NEBs was dropped, unless those put it under every joined hop, in which case more were run. In, Ga and Zn count as bonded to O, F or N within 2.65, 2.35 and 2.5 Å, and to Cl within 0.35 more. Two anions are bonded within 2.1 Å, or 2.3 with Cl. A metal's count of O leaves out an added O₂. Its bond to O is broken or made if it passes that length by 0.15 Å on both sides.", "film's_making": "The film is modelled by 6 cubic, periodic and stoichiometric cells of 150 atoms, with no surface and no hydrogen of their own. A learned potential cooled each from a melt, at 30 K/ps from 1,900 to 700 K, at no pressure. Most compositions were cooled more slowly, but those like this one then tend to crystallise. 2 more of this film's cells were dropped for beginning to crystallise. r²SCAN relaxed the cells to zero pressure, though a cube keeps a shear stress of about 1 GPa, and aged them: it put a vacancy (neutral, and +2) or a proton at each O, or a hydride beside each metal atom, relaxed, undid that and relaxed again, and kept any form that was over 0.04 eV lower with no O–O or metal–metal bond. A wider search can still find lower ones. A sputtered or ALD film isn't made so, and its structure may differ.", "known_errors": "At 14 sites of seven such defects in two compositions, r²SCAN's search was repeated with about twice the starts and paths. Two, of F and Cl in an O's place, found lower starts and hadn't ended. Of the others' 14 lowest barriers, eight stayed within 0.05 eV, and six fell, by 3 to 23%, so a lower hop is often missed. Converged again in cells four times as large, in r²SCAN at the lower cutoff, 13 barriers moved by 0.06 eV (root mean square; 4% of their mean), and one of them by about 20%. Another, which moves 26 atoms, didn't converge there. At the same structures, 94 r²SCAN barriers, none of them O₂'s, differed in VASP by 0.05 eV (root mean square; 4% of their mean), and the oxide ion's by 9%. Against the RPA at the same structures, 131 barriers of F, Cl, N₂ and the oxide ion differed by 8% in r²SCAN, 4% in HSE06, 5% in DD-PBE0 and 14% in HISS (root mean squares, over their mean of 1.3 eV). These defects' prefactors weren't tested, and nor was the harmonic approximation.", "lab_check": "We know of no measured barrier or rate that is surely this defect's, so these values are unchecked.", "cell": {"atoms": "In12 Zn60 O78", "side_Å": 12.18, "film's_density_g/cm³": 5.92}, "site": "cell 5, site 116, an O that was chosen beside its cell's widest void", "charges": [{"charge": "0", "start": {"it_is": "an N₂ molecule", "bonds": ["N–N at 1.102 Å"], "its_anions": [{"atom": "N", "its_metals_(and_how_many_O_each_has)": "Zn at 2.48 Å (4 O)", "Bader_charge_e": -0.14}, {"atom": "N", "its_metals_(and_how_many_O_each_has)": "none", "Bader_charge_e": 0.0}]}, "search": "12 relaxations at neighbouring places, 19 NEBs and 13 saddles, some of which may be the same", "hops": [{"hop": "N₂ moves to another place", "its_move_Å": 3.4, "saddles_on_the_way": 3, "film's_change": {"furthest_move": "N by 3.79 Å", "move_over_0.5_Å": "2 N, 2 O and 3 Zn", "bonds_broken": "4 Zn–O", "bonds_made": "1 In–O and 2 Zn–O"}, "saddle": {"its_unstable_mode_moves_most": "N", "bonds": ["N–N at 1.110 Å"], "its_anions": [{"atom": "N", "its_metals_(and_how_many_O_each_has)": "Zn at 2.14 Å (4 O), Zn at 2.42 Å (4 O), Zn at 2.49 Å (4 O)", "Bader_charge_e": -0.15}, {"atom": "N", "its_metals_(and_how_many_O_each_has)": "Zn at 2.33 Å (4 O), Zn at 2.47 Å (4 O), Zn at 2.50 Å (5 O)", "Bader_charge_e": -0.08}], "atoms_within_3.5_Å_of_the_moving_N_xyz": "N 0.00 0.00 0.00; N 1.07 0.11 0.26; Zn -0.63 -1.93 0.68; O 0.32 -1.78 -1.38; Zn 0.14 1.08 2.17; O 0.41 2.37 0.58; Zn -0.22 -0.22 -2.47; O -0.58 -0.86 2.49; O -1.09 1.78 -1.98; Zn -1.45 2.53 -0.19; Zn 2.34 -1.39 -1.29; Zn 2.10 2.24 -0.44; O -2.40 -2.13 0.00; O 2.78 0.72 -1.52; O 2.53 -2.02 0.70", "imaginary_wavenumber_cm⁻¹": 52}, "end": {"it_is": "an N₂ molecule", "bonds": ["N–N at 1.101 Å"], "its_anions": [{"atom": "N", "its_metals_(and_how_many_O_each_has)": "Zn at 2.40 Å (4 O)", "Bader_charge_e": -0.02}, {"atom": "N", "its_metals_(and_how_many_O_each_has)": "Zn at 2.33 Å (4 O)", "Bader_charge_e": -0.12}]}, "end_over_the_start_eV": {"r²SCAN": 0.87, "HSE06": 0.99, "DD-PBE0": 0.99, "HISS": 0.99, "HSE06, relaxed": 0.98}, "barrier_eV": {"r²SCAN": 1.23, "HSE06": 1.34, "DD-PBE0": 1.35, "HISS": 1.41, "HSE06, relaxed": 1.33}, "barrier's_range_across_methods": {"eV": 0.17, "percent_of_their_mean": 13}, "zero-point_change_eV": 0.0, "rates": {"100 °C": {"prefactor_THz": 6.4, "log10_of_the_rate_per_second": {"r²SCAN": -3.9, "HSE06": -5.3, "DD-PBE0": -5.4, "HISS": -6.2, "HSE06, relaxed": -5.1}, "range_in_decades": 2.3}, "250 °C": {"prefactor_THz": 6.5, "log10_of_the_rate_per_second": {"r²SCAN": 0.9, "HSE06": -0.1, "DD-PBE0": -0.2, "HISS": -0.7, "HSE06, relaxed": 0.0}, "range_in_decades": 1.7}, "400 °C": {"prefactor_THz": 6.6, "log10_of_the_rate_per_second": {"r²SCAN": 3.6, "HSE06": 2.8, "DD-PBE0": 2.7, "HISS": 2.3, "HSE06, relaxed": 2.9}, "range_in_decades": 1.3}}}], "barriers_of_the_other_hops_that_were_found,_in_r²SCAN_at_the_lower_cutoff_eV": [2.47, 2.81]}], "note_on_the_runs": "A run of rough relaxations has up to four, with the time of all and the steps of the longest.", "run_times": ["rough r²SCAN relaxations of a search, in our DFT code, 3 runs (152 atoms): 453 to 802 s each on 4 vCPUs (AMD EPYC).", "rough r²SCAN bands, with their saddles and descents, in our DFT code, 19 runs (152 atoms): 183 to 2,995 s each on 4 vCPUs (AMD EPYC, AMD EPYC 9755, Intel Xeon).", "r²SCAN saddle search and single point, in our DFT code (152 atoms): 485 s on 8 vCPUs (AMD EPYC).", "single points in HSE06, DD-PBE0, HISS, with the search for lower states, in our DFT code, 2 runs (152 atoms): 36 to 38 s each on one H100.", "HSE06 saddle search and single point, in our DFT code (152 atoms): 31 s on one H100.", "r²SCAN relaxation and single point, in our DFT code (152 atoms): 206 s on 8 vCPUs (AMD EPYC).", "HSE06 relaxation and single point, in our DFT code (152 atoms): 25 s on one H100.", "the whole cell's rough r²SCAN force constants, by finite differences, in our DFT code, 2 runs (152 atoms): 146 to 152 s each on one H100."]}